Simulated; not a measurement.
{"property": "ideal shear strength", "host": "Ti", "host_structure": "hcp", "load": "shear on (1 0 -1 0) along [-1 2 -1 0]", "series": ["Ideal strengths of hcp Ti", "The ideal strength of hcp crystals in shear on (1 0 -1 0) along [-1 2 -1 0]"], "definition": "The crystal's (1 0 -1 0) planes, whose normal is z, are sheared evenly towards [-1 2 -1 0], which is x, with its atoms and the other five stresses relaxed. The ideal strength is the first peak of the true stress against the engineering strain, along a path that keeps the cell's periodicity and the symmetry that the load leaves. It is an upper bound for a crystal with no defects, and real ones usually fail far below it.", "method": "r²SCAN, PBEsol and RPBE each relaxed the crystal and followed its own path, in VASP 6.6.1 (a patched build), in a cell of 2 atoms with 12,288 k-points and Methfessel–Paxton smearing of 0.16 eV. All values are from plane waves to 600 eV and the PAW dataset Ti_sv_GW. Stresses were corrected for the basis's Pulay stress. An optimiser of ours relaxed whatever the load's symmetry leaves free, until what was left should change the stress by about 1% or 0.02 GPa, though a point, even the peak, can be some 6% high where the crystal is about to give way. The highest point was then nudged, within that symmetry, and relaxed again more tightly. A fall of under 2% or 0.12 GPa isn't counted as a peak. The peak is the highest calculated point, so its strain can be off by half a step, and its stress can be about 2% low. The runs had no spin, and at the highest stress a start from parallel moments found no lower state. There is no spin–orbit coupling, zero-point motion or temperature.", "known_errors": "On the cases calculated so far, the main method missed its check against published measurements, most of them taken from abstracts or at second hand: a crystal's lowest limit in shear differed from the stress at an indenter's first pop-in by 38% (1.9 GPa) at the median of 22 crystals, and was the higher in 12, and the order was right in 83% of the pairs whose measurements differ by over 30%. In a sample of cases, a finer k-mesh with less smearing moved most peaks by under 1%, but several metals' by up to 7%. Where a curve pauses, the mesh can also decide whether that pause counts as the first peak, and so change the value severalfold. Single points in a second code, our DFT code, on the same structures gave most peak stresses within 2%, and all over 1 GPa within 6%. A metal's first slope is less certain than its peak. ", "doubts": ["Some of these results are doubtful; see the notes after them."], "peak_stress_GPa": {"r2SCAN": 4.09, "PBEsol": 2.86, "RPBE": 3.17}, "agreement": "The methods span 1.23 GPa, or 36% of their mean size.", "strain_at_the_peak_percent": {"r2SCAN": 10.5, "PBEsol": 8.8, "RPBE": 10.5}, "how_the_path_ends": {"r2SCAN, PBEsol and RPBE": "The stress passes through a smooth peak."}, "earlier_instability": "Whether a distortion that the path forbids sets in earlier wasn't tested.", "peak_stress_over_modulus_under_this_load_r2SCAN": 0.079, "unstrained_crystal": {"space_group": "P6_3/mmc (194)", "conventional_cell_to_which_the_indices_refer": {"r2SCAN": {"a_ang": 2.936, "c_ang": 4.638, "gamma": 120.0}, "PBEsol": {"a_ang": 2.902, "c_ang": 4.59, "gamma": 120.0}, "RPBE": {"a_ang": 2.966, "c_ang": 4.694, "gamma": 120.0}}, "modulus_under_this_load_from_the_elastic_constants_r2SCAN_GPa": 52, "the_same_from_a_parabola_through_the_path's_first_three_points_r2SCAN_GPa": 52, "structure_r2SCAN": {"cell_ang": [[-1.468, 0.0, 2.543], [2.936, 0.0, 0.0], [0.0, 4.638, 0.0]], "atoms_ang": ["Ti 1.468 1.159 0.848", "Ti 0.000 3.478 1.695"]}}, "path_r2SCAN": {"columns": ["strain_percent", "stress_GPa", "energy_meV_per_atom", "volume_change_percent", "strain_along_z_percent", "the_Ti–Ti_bond_that_stretches_most_ang"], "rows": ["0.0 | 0.0 | 0.0 | 0.0 | 0.0 | 2.936", "1.4 | 0.71 | 0.6 | 0.0 | 0.0 | 2.954", "3.5 | 1.76 | 3.4 | 0.0 | 0.1 | 2.984", "7.0 | 3.29 | 13.0 | 0.0 | 0.6 | 3.041", "8.8 | 3.89 | 19.8 | 0.0 | 1.1 | 3.074", "10.5 | 4.09 | 27.2 | 0.0 | 1.9 | 3.116", "11.4 | 4.0 | 30.9 | 0.0 | 2.4 | 3.139", "12.2 | 3.85 | 34.6 | 0.0 | 3.0 | 3.163", "14.0 | 3.55 | 41.3 | -0.1 | 4.1 | 3.21"]}, "path_PBEsol_strain_percent_and_stress_GPa": "0.0 0.0; 1.4 0.62; 3.5 1.49; 7.0 2.69; 8.8 2.86; 10.5 2.78; 14.0 2.44", "path_RPBE_strain_percent_and_stress_GPa": "0.0 0.0; 1.4 0.63; 3.5 1.52; 7.0 2.79; 8.8 3.15; 10.5 3.17; 11.4 3.12; 12.2 3.05; 14.0 2.92", "at_the_highest_stress_r2SCAN": {"space_group": "P2_1/m (11)", "stresses_xx_yy_zz_yz_xz_xy_GPa_tension_positive": [0.0, -0.01, -0.01, 0.0, 4.09, 0.0], "bonds_in_the_cell_with_their_lengths_unstrained_and_here_ang": ["2 Ti–Ti: 2.94 to 3.12", "2 Ti–Ti: 2.87 to 2.90", "2 Ti–Ti: 2.94 to 2.93", "2 Ti–Ti: 2.87 to 2.85", "2 Ti–Ti: 2.87 to 2.83", "2 Ti–Ti: 2.94 to 2.85"], "structure": {"cell_ang": [[-1.196, 0.0, 2.591], [2.926, 0.0, 0.0], [0.0, 4.567, 0.0]], "atoms_ang": ["Ti 1.629 1.142 0.837", "Ti 0.100 3.425 1.754"]}}, "notes_on_the_results": {"doubts": ["In r²SCAN this structure is unstable, or nearly so, even with no load: its lowest phonon is 0.85i THz at q = (0.667, -0.333, 0.5), and its stiffness's least eigenvalue 52 GPa. So the values are those of a crystal that may distort only as far as its cell and symmetry allow.", "Ti's strength depends on the smearing. In a test of one shear in PBEsol, raising that from 0.2 to 0.35 eV lowered the peak by 8%.", "Real hcp Ti is stable, but its calculated phonon at H is slightly imaginary. "]}, "run_times": ["r²SCAN relaxation of the crystal, in VASP (2 atoms): 612 s on 16 vCPUs (AMD EPYC).", "r²SCAN relaxations along the path, in VASP, 5 runs (2 atoms): 1,192 to 1,736 s each on 16 vCPUs (AMD EPYC).", "r²SCAN single point at the peak, and a trial of moments, in VASP (2 atoms): 2,425 s on 16 vCPUs (AMD EPYC).", "r²SCAN phonons and stiffness of the unstrained crystal, in VASP (36 atoms): 7,908 s on 32 vCPUs (AMD EPYC).", "PBEsol relaxation of the crystal, in VASP (2 atoms): 144 s on 16 vCPUs (AMD EPYC).", "PBEsol relaxations along the path, in VASP, 2 runs (2 atoms): 1,226 to 1,509 s each on 16 vCPUs (AMD EPYC).", "RPBE relaxation of the crystal, in VASP (2 atoms): 90 s on 16 vCPUs (AMD EPYC).", "RPBE relaxations along the path, in VASP, 3 runs (2 atoms): 458 to 1,491 s each on 16 vCPUs (AMD EPYC)."]}